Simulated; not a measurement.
{"property": "segregation of a dopant, solute or vacancy to a planar fault", "host": "Au", "host_structure": "fcc", "fault": "top of the slip by 1/6[1 1 -2] on (1 1 1)", "guest": "Si on a site of Au", "series": ["Guests on sites of Au at the top of the slip by 1/6[1 1 -2] on (1 1 1) in fcc Au"], "definition": "A segregation energy is that of the cell with the guest at a site, less that with it at the reference, 10.8 Å from the fault's middle. A negative one means that the fault binds the guest. The crystal has slipped by 0.55 of the vector, where its energy is highest, so a negative one lowers the barrier to slip.", "method": "r²SCAN, with plane waves and PAW, in a fixed periodic cell of 108 sites, in which the faults lie 22 Å apart and the guest 10.1 Å from its images. The learned potential PET-MAD, which knows no charge, relaxed 15 starts, with the guest or its neighbours pushed off each site. r²SCAN relaxed every atom, from each ideal site, keeping each start's symmetry, with each atomic plane's centre held sideways. The plane waves faded out smoothly about a cutoff of 420 eV, with Gaussian smearing of 0.2 eV, and energies are taken to zero width. It was relaxed on 4×4×1 k-points, and its energy is on 6×6×2. The DFT code's search for lower electronic states ran on each final structure, on the coarser mesh, and included magnetic ones. PBEsol and RPBE repeated the main sites as single points on r²SCAN's structures, at 330 and 330 eV. The structures were scaled by 0.990 for PBEsol and 1.018 for RPBE, which brings the pure host to that functional's own volume. There is no spin–orbit coupling, and no vibration or temperature. Neighbours are listed out to 3.56 Å, or to 1.22 times the nearest one's distance if that is more.", "known_errors": "These segregation energies haven't been checked against measurements. Wider or longer cells, or denser k-meshes, moved the energies of ten substitutional solutes in nonmagnetic elemental metals by 0.005 eV (5%) on average, and at most by 0.02. Larger cells weren't tried in compounds. A search with three times the starts and no symmetry changed one of 13 cases drawn at random, none of them an interstitial, by over 0.01 eV. That was Ni in TiN, by 0.06, which can leave its site in several directions. A metal's expansion is an estimate, corrected by the finer mesh's stress and a guessed stiffness, and can differ by 0.05 Å from its relaxed structure's.", "segregation_energy_on_the_site_nearest_the_fault's_middle_eV": {"r2SCAN": -0.091, "PBEsol": -0.089, "RPBE": -0.073}, "agreement": "The methods agree on the sign. They span 0.018, or 21% of their mean size.", "sites": [{"height_ang": -1.23, "segregation_energy_eV": {"r2SCAN": -0.091, "PBEsol": -0.089, "RPBE": -0.073}, "r2SCAN": {"without_the_guest": {"neighbours_ang": "2 Au at 2.857, 6 Au at 2.916, 3 Au at 2.924, 1 Au at 3.462", "bader_charge_e": 0.0}, "neighbours_ang": "2 Au at 2.724, 1 Au at 2.794, 2 Au at 2.820, 4 Au at 2.849, 2 Au at 2.989", "move_off_the_site_ang": 0.06, "bader_charge_e": 0.61, "segregation_on_the_coarser_mesh_eV": -0.101}}, {"height_ang": -3.62, "segregation_energy_eV": {"r2SCAN": -0.017, "PBEsol": 0.005, "RPBE": -0.009}, "r2SCAN": {"without_the_guest": {"neighbours_ang": "9 Au at 2.916, 3 Au at 2.924", "bader_charge_e": 0.0}, "neighbours_ang": "1 Au at 2.634, 2 Au at 2.716, 2 Au at 2.736, 2 Au at 2.877, 2 Au at 3.070, 2 Au at 3.097, 1 Au at 3.214", "move_off_the_site_ang": 0.33, "bader_charge_e": 0.61, "segregation_on_the_coarser_mesh_eV": -0.024}}, {"height_ang": -6.0, "segregation_energy_eV": {"r2SCAN": 0.001}, "r2SCAN": {"without_the_guest": {"neighbours_ang": "12 Au at 2.916", "bader_charge_e": 0.0}, "neighbours_ang": "8 Au at 2.881, 4 Au at 2.886", "move_off_the_site_ang": 0.0, "bader_charge_e": 0.55, "segregation_on_the_coarser_mesh_eV": -0.001}}, {"height_ang": -8.38, "segregation_energy_eV": {"r2SCAN": 0.004}, "r2SCAN": {"without_the_guest": {"neighbours_ang": "12 Au at 2.916", "bader_charge_e": 0.0}, "neighbours_ang": "11 Au at 2.882, 1 Au at 2.886", "move_off_the_site_ang": 0.0, "bader_charge_e": 0.55, "segregation_on_the_coarser_mesh_eV": 0.009}}, {"height_ang": -10.76, "role": "the reference", "stands_at_eV": 0.0, "r2SCAN": {"without_the_guest": {"neighbours_ang": "12 Au at 2.917", "bader_charge_e": 0.0}, "neighbours_ang": "12 Au at 2.882", "move_off_the_site_ang": 0.0, "bader_charge_e": 0.55}}], "change_in_the_fault's_energy_for_each_percent_of_those_sites_mJ_per_m2": {"about": "It's an estimate for dilute guests spread at random, with no segregation. One part sums the energies on the 6 atomic planes of Au nearest the fault, and is uncertain by about 0.7, from the reference alone. The other is from the fault's own stress, as each per cent changes the lattice by −0.037%, taken as alike along all axes.", "r2SCAN": -5.6, "its_parts": {"from_the_sites": -4.7, "from_the_lattice": -0.9}}, "relaxation_volume_at_the_reference_from_the_cell's_pressure_r2SCAN_ang3": -2.0, "clean_fault_r2SCAN": {"energy_mJ_per_m2": 76.1, "expansion_along_the_normal_ang": 0.09, "volume_for_each_site_ang3": 17.62}, "perfect_crystal_r2SCAN": {"space_group": "Fm-3m (225)", "unstrained_cell_to_which_the_indices_refer": {"a_ang": 4.124, "b_ang": 4.124, "c_ang": 4.124, "alpha": 90.0, "beta": 90.0, "gamma": 90.0}, "bulk_modulus_at_fixed_shape_and_sites_GPa": 154}, "structures_r2SCAN": {"about": "The atoms are those nearest the guest, in Å from it, with z along the fault's normal.", "cell_ang": [[8.749, -5.051, 0.0], [0.0, 10.103, 0.0], [0.802, 0.463, 21.524]], "at_a_height_of_-1.23_ang": ["Si 0.000 0.000 0.000", "Au 0.792 -1.167 2.331", "Au -0.614 1.269 2.331", "Au -1.411 -0.815 -2.269", "Au -1.380 -2.458 0.085", "Au -2.818 0.034 0.085", "Au 1.465 -0.827 -2.298", "Au 0.017 1.682 -2.298", "Au 1.419 2.470 0.081", "Au 2.849 -0.006 0.081", "Au 1.509 -2.580 0.009", "Au -1.479 2.597 0.009", "Au -2.141 -1.236 2.566", "Au 2.318 1.338 2.555", "Au 2.946 1.701 -2.318", "Au 0.012 -3.377 -2.353", "Au -2.919 1.699 -2.353", "Au -0.642 -3.742 2.513", "Au -3.561 1.315 2.513", "Au 3.742 -1.211 2.515", "Au 0.822 3.847 2.515", "Au -0.623 -0.360 4.846", "Au 0.017 -1.667 -4.700", "Au -1.435 0.849 -4.700", "Au -4.344 -0.834 -2.316", "Au -2.894 -3.345 -2.316", "Au 1.478 0.854 -4.701", "Au 2.266 -3.717 2.505", "Au -2.086 3.821 2.505", "Au -4.356 -2.515 0.080"], "at_the_reference": ["Si 0.000 0.000 0.000", "Au 1.441 2.495 0.001", "Au 2.881 0.001 0.001", "Au -1.441 -2.495 -0.001", "Au -2.881 0.000 -0.001", "Au 1.441 -2.496 0.000", "Au -1.441 2.496 0.000", "Au 0.000 -1.664 2.354", "Au 1.441 -0.832 -2.354", "Au -1.441 0.832 2.354", "Au 0.000 1.664 -2.354", "Au 1.440 0.831 2.356", "Au -1.440 -0.831 -2.356", "Au 0.000 -3.381 -2.392", "Au 2.928 -1.690 2.392", "Au -2.928 1.690 -2.392", "Au 0.000 3.381 2.392", "Au 2.928 1.691 -2.392", "Au -2.928 -1.691 2.392", "Au 2.909 3.365 2.377", "Au -4.369 -0.837 -2.377", "Au 4.369 0.837 2.377", "Au -2.909 -3.365 -2.377", "Au 1.459 -4.202 2.376", "Au 2.909 -3.364 -2.376", "Au -2.909 3.364 2.376", "Au -1.459 4.202 -2.376", "Au 1.457 -0.841 4.758", "Au 0.000 -1.682 -4.758", "Au 0.000 1.682 4.758"]}, "run_times": ["r²SCAN relaxation of the perfect crystal, in the DFT code (1 atoms): 12 s on 8 vCPUs (AMD EPYC).", "r²SCAN single points of the perfect crystal, in the DFT code (9 atoms): 137 s on 8 vCPUs (AMD EPYC).", "r²SCAN relaxations and single points along a slip, in the DFT code, 2 runs (9 atoms): 99 to 1,285 s each on 16 vCPUs (AMD EPYC).", "a search of a guest's sites and forms on the learned potential PET-MAD (108 atoms): 36 s on 16 vCPUs (Intel Xeon).", "r²SCAN runs of the wide cell without a guest, in the DFT code, 2 runs (108 atoms): 122 to 742 s each on 16 vCPUs (AMD EPYC, AMD EPYC 9755).", "r²SCAN relaxation and single point of a guest at one site, in the DFT code, 5 runs (108 atoms): 1,453 to 3,068 s each on 16 vCPUs (AMD EPYC, AMD EPYC 9755, Intel Xeon 6975P-C).", "PBEsol search for the perfect crystal's volume, in the DFT code (1 atoms): 5 s on 8 vCPUs (AMD EPYC).", "PBEsol single points on r²SCAN's structures, in the DFT code, 3 runs (108 atoms): 383 to 1,156 s each on 16 vCPUs (AMD EPYC 9755, Intel Xeon).", "RPBE search for the perfect crystal's volume, in the DFT code (1 atoms): 5 s on 8 vCPUs (AMD EPYC).", "RPBE single points on r²SCAN's structures, in the DFT code, 3 runs (108 atoms): 449 to 2,130 s each on 16 vCPUs (Intel Xeon, Intel Xeon 6975P-C)."]}